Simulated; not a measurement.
{"reaction": "Ru(CH3)Cp(CO) + H2O → RuH(CH3)Cp(OH)(CO)", "what": "Oxidative addition in the gas: the metal inserts into the O–H bond of H2O.", "abbreviations": {"Cp": "cyclopentadienyl, C5H5"}, "about": "One reaction of two uncharged molecules in the gas. The first is a precursor for atomic layer or chemical vapour deposition, a fragment of one or the product of its earlier exchanges, and the other a co-reactant, etchant, by-product or radical that it may meet. Such reactions run where doses overlap, and are only analogues of those on a surface. The reaction was listed by rule, so the same pair may react faster in another way, and its molecules may never have been made. Each is taken as a monomer, though some, such as BH3 and many of Al's, dimerise. Formulas show which atoms are joined, and no multiple bonds.", "method": {"program": "PySCF 2.15.1, in Gaussian basis sets with density fitting. Elements beyond Kr have scalar-relativistic core potentials, and lighter ones no relativity.", "search": "The learned potential OrbMol-v2 searched each molecule's shapes, conformers and spins. It sought the path from random guesses with the bonds half made, and by drawing the free molecules together, and followed each saddle down on both sides. Isomers of one complex are taken to interconvert freely.", "structures": "The lowest few forms of each molecule and the lowest path's saddles were relaxed in ωB97X-D3(BJ), in def2-TZVP with def2-SVP on C and H. So were that path's intermediates, and the reactants' complex and the deepest one where the potential binds them by over 34 kJ/mol, in one whole spin. That functional also gave the harmonic vibrations (by finite differences), the dipoles, the Mayer bond orders and the Hirshfeld charges, whose free atoms are spherical, spin-restricted Hartree–Fock ones.", "energies": "Single points on those structures in def2-TZVPD, with no counterpoise correction. ωB97M-V is the main method, and each molecule has the spin that is lowest in it. Open shells are unrestricted, and so is a singlet saddle, pair's complex or molecule with a partly filled d shell, where ωB97X-D3(BJ) finds that lower. Those states were tested for stability only in that functional, from which the others start. The d⁰ molecules of Cr, Ru and Os were tested too, unless a doubt says otherwise, but are taken as open shells only where all four functionals prefer that by 8 kJ/mol or more, since exact exchange favours it. Other singlet molecules are restricted and untested. r²SCAN has no exact exchange, and usually puts barriers too low. Spin–orbit coupling is left out, but for the levels of free O, OH and halogen atoms, which are from separate first-order PBE0 runs in our DFT code.", "CCSD(T)": "On restricted Hartree–Fock orbitals with a frozen core, in def2-TZVPP, plus MP2's change on going to def2-QZVPP. It isn't extrapolated to a complete basis. Transition metals' outer s and p shells, and the d shells of Ga to Br and In to I, are correlated in these valence bases with no counterpoise correction, which overbinds their saddles and complexes (by up to 26 kJ/mol, or 39%, in a few tests in MP2).", "thermal_terms": "Ideal gases at 1 bar, of rigid rotors with unscaled harmonic vibrations, each in one conformer. The entropy of modes under about 100 cm⁻¹ is damped by Grimme's formula. All the methods share these terms.", "rates": "Transition-state theory from the free reactants over each saddle, with Eckart's tunnelling. That is in series with their meeting, as hard spheres 5 Å across, and with the products' parting, by detailed balance with such a meeting (or for a single product, with its falling apart at kT/h). They're forward rates, in the limit of high pressure, with any complex in a steady state. An error of 10 kJ/mol changes one eightfold at 300 °C. The shared entropies' error can be tenfold too, and isn't in the spread."}, "known_errors": ["Against measurements on small molecules, ωB97M-V missed three of our five marks. Its reaction enthalpies are off by 7 kJ/mol on average (8%) in 27 cases with no transition metal, which passed, and by 20 (24%) in 14 with one, which missed. Its 16 rates of abstraction are off threefold on average, which passed. Its 12 other rates are off twentyfold, and their changes between like cases by 106%, which missed. The worst are its only two of transition metals: Ti(NMe2)4 with NH3 is ten million times too slow, for no known reason, and Fe(CO)4 with H2, which changes spin, 20,000 times too fast. Its 20 activation energies are off by 7 kJ/mol (42%), which missed. In that order CCSD(T), which lacks that Ti case, is off by 6%, 16%, elevenfold, eightfold and 21%. Four more cases have no calculated rate. Nearly all the rates are of silanes and germanes, and none is of Mo, W, Ru, Rh or Ir, nor of an exchange between centres, a silylation, an addition to an oxo or a transfer of O.", "In 47 random cases with a rate, most of them small, a separate search from other random starts gave one over ten times higher in 1 (2%), by 300,000 times, and over ten times lower in 2.", "DFT refines only the potential's lowest saddle for a stage, unless that fails. "], "molecules": {"Ru(CH3)Cp(CO)": {"spin": "singlet", "charges_e": ["Ru +0.32"], "dipole_D": 2.62, "symmetry_number": 1}, "H2O": {"spin": "singlet", "reacting_bonds": ["O–H 0.96 Å, order 1.00"], "dipole_D": 2.05, "symmetry_number": 2}, "RuH(CH3)Cp(OH)(CO)": {"search": "This form is from a further search, which made its ligands change places. It's 3 kJ/mol under the first search's in ωB97M-V, from which the path was sought.", "spin": "singlet", "reacting_bonds": ["Ru–O 2.03 Å, order 0.82", "Ru–H 1.56 Å, order 0.78"], "charges_e": ["Ru +0.43"], "dipole_D": 3.83, "symmetry_number": 1}}, "the_parted_bond_in_the_product": "O–H 3.31 Å, order 0.00", "reaction_enthalpy_at_298_K_kJ_mol": {"ωB97M-V": 13.7, "PW6B95-D3(BJ)": 18.4, "PBE0-D3(BJ)": 11.8, "r²SCAN-D4": -13.0, "CCSD(T)": 4.3, "range": "31.4 kJ/mol, 257% of their mean size", "signs": "differ"}, "of_which_zero_point_kJ_mol": 8.9, "reaction_entropy_at_298_K_J_mol_K": -160.1, "ωB97M-V_reaction_free_energy_at_1_bar_kJ_mol": {"100 °C": 73.4, "200 °C": 89.4, "300 °C": 105.1, "400 °C": 120.7}, "paths": [{"whole_spin": "singlet", "tries": 240, "path": "The lowest found. A lower one may exist.", "stages": [{"saddle_between": "the reactants' complex and the product, by descents on the potential, whose saddle is like this one", "imaginary_mode_cm-1": "978i", "enthalpy_over_the_free_reactants_at_298_K_kJ_mol": {"ωB97M-V": 45.1, "PW6B95-D3(BJ)": 46.0, "PBE0-D3(BJ)": 35.7, "r²SCAN-D4": 10.2, "CCSD(T)": 32.5, "range": "35.8 kJ/mol, 106% of their mean size", "signs": "agree"}, "of_which_zero_point_kJ_mol": 3.7, "entropy_at_298_K_J_mol_K": -163.6, "parting": ["O–H 1.52 Å, order 0.22"], "forming": ["Ru–O 2.10 Å, order 0.63", "Ru–H 1.58 Å, order 0.66"], "charge_on_the_first_reactants_atoms_e": 0.2, "structure_Å": "Ru 0.00 0.00 0.00; C -1.15 -1.40 1.08; H -0.80 -1.36 2.12; H -1.01 -2.43 0.71; H -2.22 -1.17 1.04; C -1.39 1.70 0.02; H -2.43 1.62 -0.30; C -0.27 2.02 -0.82; H -0.31 2.20 -1.90; C 0.90 2.06 -0.01; H 1.91 2.28 -0.34; C 0.49 1.79 1.34; H 1.16 1.71 2.20; C -0.90 1.59 1.36; H -1.50 1.33 2.24; C -0.52 -1.00 -1.46; O -0.87 -1.60 -2.37; O 1.58 -1.17 0.75; H 1.35 -2.09 0.60; H 1.42 -0.41 -0.57"}], "lowest_complexes_found": [{"what": "the reactants' complex", "enthalpy_over_the_free_reactants_at_298_K_kJ_mol": {"ωB97M-V": -64.7, "PW6B95-D3(BJ)": -58.4, "PBE0-D3(BJ)": -61.1, "r²SCAN-D4": -65.0, "range": "6.6 kJ/mol, 11% of their mean size", "signs": "agree"}, "entropy_at_298_K_J_mol_K": -146.7, "parting": ["O–H 0.97 Å, order 0.95"], "forming": ["Ru–O 2.21 Å, order 0.34", "Ru–H 2.59 Å, order 0.03"], "charge_on_the_first_reactants_atoms_e": -0.17}]}], "rates": {"°C": [100, 200, 300, 400], "log10_rate_constant_cm3_per_molecule_and_s": {"ωB97M-V": [-21.0, -19.5, -18.5, -17.8], "PW6B95-D3(BJ)": [-21.1, -19.6, -18.6, -17.9], "PBE0-D3(BJ)": [-19.6, -18.5, -17.7, -17.1], "r²SCAN-D4": [-16.1, -15.7, -15.3, -15.1], "CCSD(T)": [-19.2, -18.1, -17.4, -16.8], "range": [5.0, 3.9, 3.3, 2.8]}, "ωB97M-V_log10_chance_per_collision": [-11.7, -10.3, -9.3, -8.6], "ωB97M-V_limited_at_300_°C_by": "a saddle", "ωB97M-V_tunnelling_factor_at_the_highest_saddle": [1.9, 1.5, 1.3, 1.2]}, "doubts": ["A single product has to lose its energy in collisions, so at a reactor's low pressure the rate can be far lower, or the product may fall apart in another way.", "Some of these results are doubtful; see the notes after them."], "notes_on_the_results": {"doubts": ["The product's values are for its lowest isomer, whose new ligands are 134° apart. The path may end in a higher isomer that has them side by side, and no way between the two was sought."]}, "run_times": ["search over shapes, conformers and spins, with the learned potential OrbMol-v2, 3 runs (3 to 20 atoms): 13 to 185 s each on 4 vCPUs (AMD EPYC, Intel Xeon).", "ωB97X-D3(BJ) relaxations and vibrations, and single points in four functionals, in PySCF, 2 runs (17 to 20 atoms): 2,009 to 3,409 s each on 8 vCPUs (AMD EPYC, Intel Xeon).", "ωB97X-D3(BJ) relaxations and vibrations, and single points in four functionals, in PySCF (3 atoms): 18 s on 4 vCPUs (AMD EPYC).", "search for a reaction's path, with the learned potential OrbMol-v2, 3 runs (20 atoms): 572 to 759 s each on 16 vCPUs (AMD EPYC).", "ωB97X-D3(BJ) saddle search and vibrations, and single points in four functionals, in PySCF (20 atoms): 1,474 s on 8 vCPUs (AMD EPYC).", "ωB97X-D3(BJ) relaxation of a complex, its vibrations, and single points in four functionals, in PySCF (20 atoms): 1,888 s on 8 vCPUs (AMD EPYC).", "CCSD(T) in a triple-zeta basis, and MP2 in that and a quadruple-zeta one, in PySCF, 3 runs (17 to 20 atoms): 4,527 to 8,757 s each on 32 vCPUs (AMD EPYC).", "CCSD(T) in a triple-zeta basis, and MP2 in that and a quadruple-zeta one, in PySCF (3 atoms): 5 s on 4 vCPUs (AMD EPYC).", "search for forms with the ligands in other places, with the learned potential OrbMol-v2 (20 atoms): 58 s on 4 vCPUs (AMD EPYC).", "ωB97X-D3(BJ) relaxations and vibrations, and single points in four functionals, in PySCF (20 atoms): 1,590 s on 16 vCPUs (AMD EPYC)."]}